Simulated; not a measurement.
{"material": "Cmce Ga(001) on P4/nmm SnO(001)", "family": "metals on semiconductors and insulators", "design": {"substrate": "SnO", "film": "Ga", "fit": 1}, "method": "One abrupt interface between two stoichiometric slabs in vacuum, at 0 K, with the film strained to the substrate. Indices are on the axes of each space group's standard setting. Each crystal was relaxed beforehand in r²SCAN+rVV10 in VASP. The learned potential PET-MAD ranked its faces and endings, and with D3 chose the arrangement, and but for magnetic metals and some other magnets set the film's thinning and inner displacements and each slab's far face, which DFT holds as they are. r²SCAN+rVV10 in our DFT code (PAW, 480 eV, dipole correction) relaxed up to 6 Å on each side of the interface, and the same atoms of each slab alone, for up to three pairs of endings. The values are those of the pair with the highest work of separation less the cost of its two cuts, which is the potential's less what the bare slabs gain in DFT. Band edges are those of the unstrained bulk crystals in HSE06, plus any spin–orbit shift from r²SCAN in VASP, lined up by the atoms' potentials in each slab's middle, and followed to the interface along any field there.", "check_against_measurements": {"summary": "The barriers were compared with published measurements on 249 pairs, whatever face was measured and with a pair's two barriers related by its measured gap, and were 0.45 eV off for electrons and 0.53 for holes (root mean square), with the largest misses on wide gaps. Their differences between two substrates under one metal beat predicting none, though for electrons only narrowly without the gaps of over 5 eV, but those between two metals on one substrate didn't: they were 0.44 eV off against 0.38, though 70% of those measured at 0.2 eV or more had the right sign. The works were compared with those of 62 pairs, mostly from liquid drops on ceramics or glass and then raised by 28% (the median by which the solid metals' calculated surface energies exceed their liquids' measured surface tensions), and were 0.76 J/m² too high on average, most of all on nitrides, SiC and diamond, and their differences were worse than predicting none (1.04 against 0.54 J/m²). The dipole is unchecked. Where two metals' barriers were calculated to differ by 0.65 eV or more, the measured difference was typically a third of that, so a ranking of metals is the calculation's, and may not hold in real contacts. The 25 electron barriers that were calculated at 0.6 eV or less, with 1.5 eV or more for holes, were 0.5 eV too low on average. About a fifth of the library was added after this comparison: most of its magnets, ordered alloys and semimetals, every crystal of over 24 atoms, and those with Pr, Nd or a noble gas. Eleven electron barriers with those metals, seven of them Cr's, were then 0.77 eV off, or 0.43 without Cr on BN, which was 2.2 eV too low. Three more were stopped unfinished.", "properties": {"electron barrier": {"bar": "missed, with an error in a change of substrate of 0.63 eV, against a bar of 0.40 and 1.31 for predicting no change", "least_change_taken_as_resolved": "0.65 eV"}, "hole barrier": {"bar": "missed, with an error in a change of substrate of 0.80 eV, against a bar of 0.40 and 1.71 for predicting no change", "least_change_taken_as_resolved": "0.8 eV"}}, "failed": {"a barrier's change between two metals on one substrate": "an error of 0.44 eV, against a bar of 0.40 and 0.38 for predicting no change", "work of separation": "an error in a change of 1.04 J/m², against a bar of 0.45 and 0.54 for predicting no change"}}, "known_limit": "Against measurements of liquid metals on crystals with a gap, this method's works of separation did worse than predicting no change. They are those of ideal, clean faces, and can be many times the measured ones, above all on diamond, SiC and nitrides.", "warnings": ["Nothing tests how far the two crystals would react in time, or whether this interface could be grown. Other faces, endings or oxygen contents can give very different values."], "caution": "Some of these results are doubtful; see the notes after them.", "substrate": {"formula": "SnO", "space_group": "P4/nmm", "lattice_lengths_A": [3.797, 3.797, 4.771], "face": "(001)", "cells_in_the_ending": 1, "outer_planes_before_relaxing": "Sn, O₂ at 1.2 Å, Sn at 2.3 Å", "on_the_relaxed_bare_face": "each element's outermost atom lies at a depth of 0.0 Å for Sn and 1.2 Å for O", "hse06_gap_eV": 0.24, "r2scan_rvv10_gap_without_spin_orbit_coupling_eV": -0.01, "spin_orbit_coupling_included": true, "bare_ionisation_energy_eV": 4.36, "bare_electron_affinity_eV": 4.12}, "film": {"formula": "Ga", "space_group": "Cmce", "lattice_lengths_A": [4.465, 7.564, 4.483], "face": "(001)", "cells_in_the_ending": 1, "outer_planes_before_relaxing": "Ga, Ga at 0.8 Å, Ga at 2.2 Å, Ga at 3.0 Å", "note": "The lattice lengths are the unstrained crystal's, and the bare levels the strained film's.", "bare_work_function_eV": 4.25}, "fit": "5 cells of Ga(001) on 6 of SnO(001), with [010] along [100], in 86.5 Å² and 180 atoms; the film is strained by +2.1% and +0.4% in the plane and −0.9% along its normal", "values": {"electron_barrier_eV": -0.22, "hole_barrier_eV": 0.47, "work_of_separation_J_per_m2": 0.36, "shortest_distance_across_A": 2.84, "interface_dipole_eV": 0.35}, "standard_errors": {"electron_barrier_eV": 0.22, "hole_barrier_eV": 0.22, "interface_dipole_eV": 0.22}, "definitions": {"electron_barrier_eV": "The substrate's conduction edge less the Fermi level.", "hole_barrier_eV": "The Fermi level less the substrate's valence edge.", "work_of_separation_J_per_m2": "The energy to part the interface into two relaxed slabs, with the film still strained.", "shortest_distance_across_A": "The shortest distance between an atom of the substrate and one of the film.", "interface_dipole_eV": "How far joining raises the film's levels against the substrate's, from where a common vacuum level puts them.", "standard_errors": "Rough allowances for tied endings, a field in a slab, charge in r²SCAN's bands or a semimetal's gap on the k-mesh. They aren't statistical, and leave out the method's own error."}, "search": ["the learned potential PET-MAD, with D3's dispersion, relaxed 32 placings, and has a work of separation of 0.40 J/m² for this one", "SnO ends, before relaxing and in one cell of its face, in Sn, O₂ at 1.2 Å, Sn at 2.3 Å", "Ga ends, before relaxing and in one cell of its face, in Ga, Ga at 0.8 Å, Ga at 2.2 Å, Ga at 3.0 Å"], "other_endings": [], "bonding": "shortest distance across 2.84 Å (Ga–Sn, the film's atom first); contacts within 1.17 times their covalent radii and 0.7 Å of both atoms' shortest: Ga–Sn 4.6 per nm² at 2.84–3.05 Å", "structure": {"cell_A": [[-7.594, 0.0, 0.0], [-3.797, -11.392, 0.0], [0.0, 0.0, 50.4]], "symbols": "Sn O O Sn Sn O O Sn Sn O O Sn Sn O O Sn Sn O O Sn Sn O O Sn Sn O O Sn Sn O O Sn Sn O O Sn Sn O O Sn Sn O O Sn Sn O O Sn Sn O O Sn Sn O O Sn Sn O O Sn Sn O O Sn Sn O O Sn Sn O O Sn Sn O O Sn Sn O O Sn Sn O O Sn Sn O O Sn Sn O O Sn Sn O O Sn Sn O O Sn Sn O O Sn Sn O O Sn Sn O O Sn Sn O O Sn Sn O O Sn Ga Ga Ga Ga Ga Ga Ga Ga Ga Ga Ga Ga Ga Ga Ga Ga Ga Ga Ga Ga Ga Ga Ga Ga Ga Ga Ga Ga Ga Ga Ga Ga Ga Ga Ga Ga Ga Ga Ga Ga Ga Ga Ga Ga Ga Ga Ga Ga Ga Ga Ga Ga Ga Ga Ga Ga Ga Ga Ga Ga", "substrate_atoms": 120, "positions_from_the_learned_potential_A": [[-7.6, -5.69, 7.37], [-7.6, -7.59, 8.53], [-5.7, -5.69, 8.53], [-5.7, -7.59, 9.68], [-7.59, -5.7, 12.28], [-7.59, -7.59, 13.43], [-5.7, -5.7, 13.43], [-5.7, -7.59, 14.58], [-7.59, -5.7, 17.05], [-7.59, -7.59, 18.2], [-5.7, -5.7, 18.2], [-5.7, -7.59, 19.35], [-7.59, -5.7, 21.82], [-7.59, -7.59, 22.97], [-5.7, -5.7, 22.97], [-5.7, -7.59, 24.12], [-7.64, -5.69, 26.61], [-7.64, -7.59, 27.76], [-5.7, -5.71, 27.68], [-5.72, -7.57, 28.88], [-7.6, -1.9, 7.37], [-7.6, -3.79, 8.53], [-5.7, -1.9, 8.53], [-5.7, -3.79, 9.68], [-7.59, -1.9, 12.28], [-7.59, -3.8, 13.43], [-5.7, -1.9, 13.43], [-5.7, -3.8, 14.58], [-7.59, -1.9, 17.05], [-7.59, -3.8, 18.2], [-5.7, -1.9, 18.2], [-5.7, -3.8, 19.35], [-7.59, -1.9, 21.82], [-7.59, -3.8, 22.97], [-5.7, -1.9, 22.97], [-5.7, -3.8, 24.12], [-7.6, -1.92, 26.7], [-7.61, -3.81, 27.88], [-5.69, -1.96, 27.87], [-5.68, -3.9, 28.92], [-3.8, -5.69, 7.37], [-3.8, -7.59, 8.53], [-1.9, -5.69, 8.53], [-9.5, -7.59, 9.68], [-3.8, -5.7, 12.28], [-3.8, -7.59, 13.43], [-1.9, -5.7, 13.43], [-9.49, -7.59, 14.58], [-3.8, -5.7, 17.05], [-3.8, -7.59, 18.2], [-1.9, -5.7, 18.2], [-9.49, -7.59, 19.35], [-3.8, -5.7, 21.82], [-3.8, -7.59, 22.97], [-1.9, -5.7, 22.97], [-9.49, -7.59, 24.12], [-3.74, -5.69, 26.63], [-3.76, -7.59, 27.84], [-1.89, -5.67, 27.88], [-9.48, -7.59, 28.96], [-3.8, -1.9, 7.37], [-3.8, -3.79, 8.53], [-1.9, -1.9, 8.53], [-1.9, -3.79, 9.68], [-3.8, -1.9, 12.28], [-3.8, -3.8, 13.43], [-1.9, -1.9, 13.43], [-1.9, -3.8, 14.58], [-3.8, -1.9, 17.05], [-3.8, -3.8, 18.2], [-1.9, -1.9, 18.2], [-1.9, -3.8, 19.35], [-3.8, -1.9, 21.82], [-3.8, -3.8, 22.97], [-1.9, -1.9, 22.97], [-1.9, -3.8, 24.12], [-3.79, -1.92, 26.67], [-3.77, -3.81, 27.84], [-1.9, -1.88, 27.86], [-1.89, -3.78, 29.0], [-7.6, -9.49, 7.37], [-7.6, -11.39, 8.53], [-5.7, -9.49, 8.53], [-5.7, -11.39, 9.68], [-7.59, -9.49, 12.28], [-3.8, 0.0, 13.43], [-5.7, -9.49, 13.43], [-1.9, 0.0, 14.58], [-7.59, -9.49, 17.05], [-3.8, 0.0, 18.2], [-5.7, -9.49, 18.2], [-1.9, 0.0, 19.35], [-7.59, -9.49, 21.82], [-3.8, 0.0, 22.97], [-5.7, -9.49, 22.97], [-1.9, 0.0, 24.12], [-7.64, -9.51, 26.62], [-3.83, -0.01, 27.8], [-5.7, -9.48, 27.73], [-5.71, -11.33, 28.93], [-3.8, -9.49, 7.37], [-3.8, -11.39, 8.53], [-9.5, -9.49, 8.53], [-9.5, -11.39, 9.68], [-3.8, -9.49, 12.28], [0.0, 0.0, 13.43], [-9.49, -9.49, 13.43], [-5.7, 0.0, 14.58], [-3.8, -9.49, 17.05], [0.0, 0.0, 18.2], [-9.49, -9.49, 18.2], [-5.7, 0.0, 19.35], [-3.8, -9.49, 21.82], [0.0, 0.0, 22.97], [-9.49, -9.49, 22.97], [-5.7, 0.0, 24.12], [-3.75, -9.49, 26.66], [-7.57, -0.01, 27.87], [-9.49, -9.51, 27.91], [-5.69, -0.05, 28.95], [-8.5, -10.5, 42.97], [-5.97, -10.37, 43.03], [-10.19, -9.69, 41.01], [-5.02, -9.75, 40.49], [-8.65, -9.82, 38.87], [-6.28, -9.8, 38.15], [-10.08, -9.8, 36.7], [-4.85, -9.77, 35.98], [-8.8, -9.82, 34.41], [-6.39, -9.99, 33.89], [-9.94, -9.45, 31.97], [-4.84, -9.17, 31.92], [-4.7, -8.23, 42.97], [-9.77, -8.09, 43.03], [-6.39, -7.42, 41.01], [-8.82, -7.47, 40.49], [-4.85, -7.54, 38.87], [-10.08, -7.52, 38.15], [-6.29, -7.52, 36.7], [-8.66, -7.5, 35.97], [-5.06, -7.57, 34.29], [-2.59, -7.61, 33.77], [-6.17, -7.0, 31.71], [-8.69, -6.98, 31.62], [-8.5, -5.95, 42.97], [-5.97, -5.81, 43.03], [-2.59, -5.14, 41.01], [-5.02, -5.19, 40.49], [-8.65, -5.27, 38.87], [-6.28, -5.24, 38.15], [-2.49, -5.25, 36.7], [-4.86, -5.22, 35.94], [-8.85, -5.34, 34.32], [-6.4, -5.25, 33.8], [-2.4, -4.83, 31.74], [-4.92, -4.68, 31.56], [-4.7, -3.67, 42.97], [-2.17, -3.53, 43.03], [-6.39, -2.86, 41.01], [-1.23, -2.91, 40.49], [-4.85, -2.99, 38.87], [-2.49, -2.96, 38.15], [-6.29, -2.97, 36.7], [-1.06, -2.99, 35.96], [-4.99, -2.97, 34.38], [-2.58, -3.14, 33.77], [-6.14, -2.51, 31.99], [-1.04, -2.32, 31.81], [-0.91, -1.39, 42.97], [-5.97, -1.25, 43.03], [-2.59, -0.58, 41.01], [-5.02, -0.63, 40.49], [-1.06, -0.71, 38.87], [-6.28, -0.68, 38.15], [-2.49, -0.69, 36.7], [-4.86, -0.68, 35.97], [-1.25, -0.83, 34.33], [-6.4, -0.67, 33.81], [-2.37, -0.2, 31.73], [-4.89, -0.2, 31.59]], "relaxed_positions_A": [[-7.6, -5.69, 7.37], [-7.6, -7.59, 8.53], [-5.7, -5.69, 8.53], [-5.7, -7.59, 9.68], [-7.59, -5.7, 12.28], [-7.59, -7.59, 13.43], [-5.7, -5.7, 13.43], [-5.7, -7.59, 14.58], [-7.59, -5.7, 17.05], [-7.59, -7.59, 18.2], [-5.7, -5.7, 18.2], [-5.7, -7.59, 19.35], [-7.59, -5.7, 21.82], [-7.59, -7.59, 22.97], [-5.7, -5.7, 22.97], [-5.7, -7.59, 24.12], [-7.63, -5.68, 26.57], [-7.64, -7.59, 27.66], [-5.68, -5.72, 27.61], [-5.7, -7.61, 28.8], [-7.6, -1.9, 7.37], [-7.6, -3.79, 8.53], [-5.7, -1.9, 8.53], [-5.7, -3.79, 9.68], [-7.59, -1.9, 12.28], [-7.59, -3.8, 13.43], [-5.7, -1.9, 13.43], [-5.7, -3.8, 14.58], [-7.59, -1.9, 17.05], [-7.59, -3.8, 18.2], [-5.7, -1.9, 18.2], [-5.7, -3.8, 19.35], [-7.59, -1.9, 21.82], [-7.59, -3.8, 22.97], [-5.7, -1.9, 22.97], [-5.7, -3.8, 24.12], [-7.57, -1.91, 26.65], [-7.58, -3.81, 27.81], [-5.67, -1.97, 27.81], [-5.65, -3.91, 28.87], [-3.8, -5.69, 7.37], [-3.8, -7.59, 8.53], [-1.9, -5.69, 8.53], [-9.5, -7.59, 9.68], [-3.8, -5.7, 12.28], [-3.8, -7.59, 13.43], [-1.9, -5.7, 13.43], [-9.49, -7.59, 14.58], [-3.8, -5.7, 17.05], [-3.8, -7.59, 18.2], [-1.9, -5.7, 18.2], [-9.49, -7.59, 19.35], [-3.8, -5.7, 21.82], [-3.8, -7.59, 22.97], [-1.9, -5.7, 22.97], [-9.49, -7.59, 24.12], [-3.73, -5.69, 26.58], [-3.72, -7.6, 27.73], [-1.88, -5.66, 27.82], [-9.45, -7.58, 28.9], [-3.8, -1.9, 7.37], [-3.8, -3.79, 8.53], [-1.9, -1.9, 8.53], [-1.9, -3.79, 9.68], [-3.8, -1.9, 12.28], [-3.8, -3.8, 13.43], [-1.9, -1.9, 13.43], [-1.9, -3.8, 14.58], [-3.8, -1.9, 17.05], [-3.8, -3.8, 18.2], [-1.9, -1.9, 18.2], [-1.9, -3.8, 19.35], [-3.8, -1.9, 21.82], [-3.8, -3.8, 22.97], [-1.9, -1.9, 22.97], [-1.9, -3.8, 24.12], [-3.78, -1.92, 26.61], [-3.76, -3.81, 27.76], [-1.89, -1.85, 27.78], [-1.88, -3.76, 28.96], [-7.6, -9.49, 7.37], [-7.6, -11.39, 8.53], [-5.7, -9.49, 8.53], [-5.7, -11.39, 9.68], [-7.59, -9.49, 12.28], [-3.8, 0.0, 13.43], [-5.7, -9.49, 13.43], [-1.9, 0.0, 14.58], [-7.59, -9.49, 17.05], [-3.8, 0.0, 18.2], [-5.7, -9.49, 18.2], [-1.9, 0.0, 19.35], [-7.59, -9.49, 21.82], [-3.8, 0.0, 22.97], [-5.7, -9.49, 22.97], [-1.9, 0.0, 24.12], [-7.63, -9.5, 26.54], [-3.82, -0.0, 27.72], [-5.68, -9.49, 27.57], [-5.7, -11.31, 28.86], [-3.8, -9.49, 7.37], [-3.8, -11.39, 8.53], [-9.5, -9.49, 8.53], [-9.5, -11.39, 9.68], [-3.8, -9.49, 12.28], [0.0, 0.0, 13.43], [-9.49, -9.49, 13.43], [-5.7, 0.0, 14.58], [-3.8, -9.49, 17.05], [0.0, 0.0, 18.2], [-9.49, -9.49, 18.2], [-5.7, 0.0, 19.35], [-3.8, -9.49, 21.82], [0.0, 0.0, 22.97], [-9.49, -9.49, 22.97], [-5.7, 0.0, 24.12], [-3.72, -9.5, 26.59], [-7.53, -0.0, 27.79], [-9.46, -9.52, 27.84], [-5.65, -0.05, 28.9], [-8.56, -10.57, 43.06], [-6.03, -10.43, 43.12], [-10.25, -9.76, 41.1], [-5.09, -9.81, 40.58], [-8.71, -9.89, 38.96], [-6.35, -9.86, 38.24], [-10.15, -9.87, 36.79], [-4.91, -9.82, 35.99], [-8.88, -9.79, 34.5], [-6.48, -9.96, 33.88], [-9.89, -9.46, 32.04], [-4.79, -9.08, 32.04], [-4.77, -8.29, 43.06], [-9.83, -8.15, 43.12], [-6.45, -7.48, 41.1], [-8.88, -7.53, 40.58], [-4.92, -7.61, 38.96], [-10.14, -7.58, 38.24], [-6.35, -7.59, 36.79], [-8.72, -7.49, 36.02], [-5.15, -7.52, 34.39], [-2.68, -7.59, 33.81], [-6.12, -6.98, 31.85], [-8.65, -7.01, 31.69], [-8.56, -6.01, 43.06], [-6.03, -5.88, 43.12], [-2.66, -5.2, 41.1], [-5.09, -5.25, 40.58], [-8.71, -5.33, 38.96], [-6.35, -5.31, 38.24], [-2.55, -5.31, 36.79], [-4.91, -5.24, 36.0], [-8.91, -5.29, 34.46], [-6.49, -5.22, 33.83], [-2.36, -4.87, 31.88], [-4.89, -4.69, 31.58], [-4.77, -3.73, 43.06], [-2.23, -3.6, 43.12], [-6.45, -2.92, 41.1], [-1.29, -2.98, 40.58], [-4.92, -3.05, 38.96], [-2.55, -3.03, 38.24], [-6.35, -3.03, 36.79], [-1.12, -2.98, 36.01], [-5.08, -2.95, 34.48], [-2.68, -3.12, 33.83], [-6.09, -2.54, 32.08], [-0.98, -2.3, 31.97], [-0.97, -1.46, 43.06], [-6.03, -1.32, 43.12], [-2.66, -0.65, 41.1], [-5.09, -0.7, 40.58], [-1.12, -0.78, 38.96], [-6.35, -0.75, 38.24], [-2.55, -0.75, 36.79], [-4.92, -0.67, 36.03], [-1.33, -0.78, 34.45], [-6.48, -0.68, 33.86], [-2.35, -0.24, 31.86], [-4.88, -0.22, 31.63]], "largest_force_eV_per_A": 0.03}, "notes_on_the_results": {"warnings": ["r²SCAN all but closes SnO's gap, so its edges are less sure.", "The Fermi level has reached r²SCAN's own conduction band, whose carriers hold it back, so the barriers are less sure. The edges are read just behind the relaxed atoms.", "A negative barrier's size isn't reliable, since the edges were corrected after the charge had settled, and the k-mesh misses the band's extremum. It means that there is little or no barrier, and that the other is about the gap."]}, "run_times": ["structure search with the learned potential PET-MAD and D3 (180 atoms): 414 s on 16 vCPUs (AMD EPYC).", "r²SCAN+rVV10 potentials and edges of a bulk crystal in our DFT code (4 atoms): 7 s on 16 vCPUs (Intel Xeon).", "HSE06 band edges of a bulk crystal in our DFT code (4 atoms): 8 s on 16 vCPUs (AMD EPYC).", "r²SCAN+rVV10 relaxation of a slab in our DFT code, 3 runs (60 to 180 atoms): 93 to 414 s each on 16 vCPUs (AMD EPYC, Intel Xeon).", "r²SCAN+rVV10 single point of a slab in our DFT code, 2 runs (120 to 180 atoms): 163 to 332 s each on 60 vCPUs (AMD EPYC, Intel Xeon).", "r²SCAN+rVV10 single point of a slab in our DFT code (60 atoms): 160 s on 16 vCPUs (Intel Xeon)."]}